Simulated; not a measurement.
{"series": "Local modes of Ta_Hf–H_i in polar orthorhombic HfO₂, by charge", "what_changes": "the charge", "about": "These values are gathered from the members' own records, and the series may have further members that aren't given here. A pair of members is compared in the methods that have both. The methods disagree on it if two put it in opposite orders, each by more than any stated margin, and it's otherwise too close to tell if one is within that margin. Signs are counted likewise. A percentage is null where the mean size is within the margin. Agreement between methods doesn't show that they're right.", "quantities": [{"quantity": "the harmonic wavenumber of the highest local vibrational mode of the defect's light atoms and their neighbours, in cm⁻¹", "methods_and_checks": ["Plane-wave PAW DFT in VASP, by finite displacements, in cells of 64 to 224 sites. Each method relaxes the defect itself, on one fixed lattice. A mode counts as local only outside the host's phonon bands, so a defect with none may still vibrate faster than one whose mode lies in a gap between them. Another method's value is for the mode that is highest in r²SCAN, though it may not be that method's own highest. It's r²SCAN's value times their ratio, which may be from a smaller cell or fewer k-points. A small v is a vacancy. For modes of H, r²SCAN passed a check against 43 measured lines, mostly stretches, in Si, Ge, III–V and II–VI compounds and oxides. Taking the anharmonic fundamental where one is given, it was 3.3% off on average and 12% at worst, and its changes between defects in one host were 15% off, with the right sign in all 61 that were over 3%. Ten of those stretches have only a harmonic value, which was 5% too high on average. With the same anharmonic shifts, HSE06 was about 4% off (mostly too high), PBEsol 6% (mostly too low) and RPBE 3%."], "members": [{"member": "-3", "note": "In r²SCAN it lies 144% above the host's phonon bands. The light atom with the largest share is H (99%), which is nearest to Ta at 1.79 Å and Hf at 2.03 Å.", "r²SCAN": 1918.0, "HSE06": 1895.0, "PBEsol": 1863.0, "RPBE": 1912.0}, {"member": "-2", "note": "In r²SCAN it lies 142% above the host's phonon bands. The light atom with the largest share is H (99%), which is nearest to Ta at 1.78 Å and O at 2.06 Å.", "r²SCAN": 1901.0, "HSE06": 1888.0, "PBEsol": 1847.0, "RPBE": 1891.0}, {"member": "-1", "note": "In r²SCAN it lies 115% above the host's phonon bands. The light atom with the largest share is H (99%), which is nearest to Ta at 1.81 Å and Hf at 2.02 Å.", "r²SCAN": 1693.0, "HSE06": 1690.0, "PBEsol": 1634.0, "RPBE": 1648.0}, {"member": "0", "note": "In r²SCAN it lies 134% above the host's phonon bands. The light atom with the largest share is H (99%), which is nearest to Ta at 1.77 Å and O at 2.04 Å.", "r²SCAN": 1839.0, "HSE06": 1839.0, "PBEsol": 1726.0, "RPBE": 1789.0}], "agreement": {"margin": 10.0, "all methods": {"on_each_member's_sign": {"agree": 4, "disagree": 0}, "on_each_pair's_order": {"agree": 5, "disagree": 0, "too_close_to_tell": 1}}, "HSE06 against r²SCAN": {"on_each_member's_sign": {"agree": 4, "disagree": 0}, "on_each_pair's_order": {"agree": 5, "disagree": 0, "too_close_to_tell": 1}, "mean_difference": -9.75, "mean_absolute_difference_as_percent_of_the_mean_size": 0.5, "mean_absolute_difference_in_changes_between_members_as_percent_of_their_mean_size": 10.7}, "PBEsol against r²SCAN": {"on_each_member's_sign": {"agree": 4, "disagree": 0}, "on_each_pair's_order": {"agree": 6, "disagree": 0}, "mean_difference": -70.2, "mean_absolute_difference_as_percent_of_the_mean_size": 3.8, "mean_absolute_difference_in_changes_between_members_as_percent_of_their_mean_size": 24.6}, "RPBE against r²SCAN": {"on_each_member's_sign": {"agree": 4, "disagree": 0}, "on_each_pair's_order": {"agree": 6, "disagree": 0}, "mean_difference": -27.8, "mean_absolute_difference_as_percent_of_the_mean_size": 1.5, "mean_absolute_difference_in_changes_between_members_as_percent_of_their_mean_size": 22.7}}}]}